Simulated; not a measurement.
{"series": "Ordered monolayers: R–SO₃H → RSO₃* + ½ H₂; bare TiN(100); 3.20 molecules per nm²", "what_changes": "the tail", "about": "These values are gathered from the members' own records, and the series may have further members that aren't given here. A pair of members is compared in the methods that have both. The methods disagree on it if two put it in opposite orders, each by more than any stated margin, and it's otherwise too close to tell if one is within that margin. Signs are counted likewise. A percentage is null where the mean size is within the margin. Agreement between methods doesn't show that they're right.", "quantities": [{"quantity": "the energy of the equation, per molecule, in eV", "methods_and_checks": ["Plane-wave PAW DFT in VASP 6.6.1, at 0 K with no vibrations. rev-vdW-DF2 relaxed the structures, and r²SCAN+rVV10, optB88-vdW and BEEF-vdW are single points on those. These calculations missed our marks against measured monolayers, as their changes of work function are off by 69 to 87%, mostly too negative, and their energies are unchecked. A second, harder search of 55 random layers found a packing over 0.1 eV lower for 3 of them, by up to 0.3 eV (16%). It moved their changes of work function, which depend strongly on the packing, by about 0.14 eV (12%) on average, and by up to 1.6 eV."], "members": [{"member": "R = butyl", "rev-vdW-DF2": -2.95, "r²SCAN+rVV10": -3.28, "optB88-vdW": -3.28, "BEEF-vdW": -2.71}, {"member": "R = phenyl", "rev-vdW-DF2": -2.99, "r²SCAN+rVV10": -3.34, "optB88-vdW": -3.33, "BEEF-vdW": -2.69}, {"member": "R = octyl", "rev-vdW-DF2": -3.24, "r²SCAN+rVV10": -3.58, "optB88-vdW": -3.71, "BEEF-vdW": -2.88}, {"member": "R = 1H,1H,2H,2H-perfluorodecyl", "rev-vdW-DF2": -3.32, "r²SCAN+rVV10": -3.83, "optB88-vdW": -4.02, "BEEF-vdW": -3.29}, {"member": "R = dodecyl", "rev-vdW-DF2": -3.6, "r²SCAN+rVV10": -3.91, "optB88-vdW": -4.2, "BEEF-vdW": -3.28}, {"member": "R = octadecyl", "rev-vdW-DF2": -4.06, "r²SCAN+rVV10": -4.41, "optB88-vdW": -4.86, "BEEF-vdW": -3.53}], "agreement": {"margin": 0.1, "all methods": {"on_each_member's_sign": {"agree": 6, "disagree": 0}, "on_each_pair's_order": {"agree": 12, "disagree": 0, "too_close_to_tell": 3}}, "r²SCAN+rVV10 against rev-vdW-DF2": {"on_each_member's_sign": {"agree": 6, "disagree": 0}, "on_each_pair's_order": {"agree": 12, "disagree": 0, "too_close_to_tell": 3}, "mean_difference": -0.365, "mean_absolute_difference_as_percent_of_the_mean_size": 10.9, "mean_absolute_difference_in_changes_between_members_as_percent_of_their_mean_size": 14.3}, "optB88-vdW against rev-vdW-DF2": {"on_each_member's_sign": {"agree": 6, "disagree": 0}, "on_each_pair's_order": {"agree": 13, "disagree": 0, "too_close_to_tell": 2}, "mean_difference": -0.54, "mean_absolute_difference_as_percent_of_the_mean_size": 16.1, "mean_absolute_difference_in_changes_between_members_as_percent_of_their_mean_size": 47.7}, "BEEF-vdW against rev-vdW-DF2": {"on_each_member's_sign": {"agree": 6, "disagree": 0}, "on_each_pair's_order": {"agree": 12, "disagree": 0, "too_close_to_tell": 3}, "mean_difference": 0.297, "mean_absolute_difference_as_percent_of_the_mean_size": 8.8, "mean_absolute_difference_in_changes_between_members_as_percent_of_their_mean_size": 38.6}}}, {"quantity": "the change of work function, in eV", "methods_and_checks": ["Plane-wave PAW DFT in VASP 6.6.1, at 0 K with no vibrations. rev-vdW-DF2 relaxed the structures, and r²SCAN+rVV10, optB88-vdW and BEEF-vdW are single points on those. These calculations missed our marks against measured monolayers, as their changes of work function are off by 69 to 87%, mostly too negative, and their energies are unchecked. A second, harder search of 55 random layers found a packing over 0.1 eV lower for 3 of them, by up to 0.3 eV (16%). It moved their changes of work function, which depend strongly on the packing, by about 0.14 eV (12%) on average, and by up to 1.6 eV."], "members": [{"member": "R = butyl", "rev-vdW-DF2": 0.84, "r²SCAN+rVV10": 1.0, "optB88-vdW": 0.89, "BEEF-vdW": 0.98}, {"member": "R = phenyl", "rev-vdW-DF2": 0.5, "r²SCAN+rVV10": 0.64, "optB88-vdW": 0.53, "BEEF-vdW": 0.63}, {"member": "R = octyl", "rev-vdW-DF2": 0.41, "r²SCAN+rVV10": 0.56, "optB88-vdW": 0.46, "BEEF-vdW": 0.54}, {"member": "R = 1H,1H,2H,2H-perfluorodecyl", "rev-vdW-DF2": 2.14, "r²SCAN+rVV10": 2.3, "optB88-vdW": 2.18, "BEEF-vdW": 2.29}, {"member": "R = dodecyl", "rev-vdW-DF2": 0.93, "r²SCAN+rVV10": 1.08, "optB88-vdW": 0.97, "BEEF-vdW": 1.06}, {"member": "R = octadecyl", "rev-vdW-DF2": 0.53, "r²SCAN+rVV10": 0.67, "optB88-vdW": 0.56, "BEEF-vdW": 0.66}], "agreement": {"margin": 0.3, "all methods": {"on_each_member's_sign": {"agree": 6, "disagree": 0}, "on_each_pair's_order": {"agree": 11, "disagree": 0, "too_close_to_tell": 4}}, "r²SCAN+rVV10 against rev-vdW-DF2": {"on_each_member's_sign": {"agree": 6, "disagree": 0}, "on_each_pair's_order": {"agree": 11, "disagree": 0, "too_close_to_tell": 4}, "mean_difference": 0.15, "mean_absolute_difference_as_percent_of_the_mean_size": 16.8, "mean_absolute_difference_in_changes_between_members_as_percent_of_their_mean_size": 1.6}, "optB88-vdW against rev-vdW-DF2": {"on_each_member's_sign": {"agree": 6, "disagree": 0}, "on_each_pair's_order": {"agree": 11, "disagree": 0, "too_close_to_tell": 4}, "mean_difference": 0.04, "mean_absolute_difference_as_percent_of_the_mean_size": 4.5, "mean_absolute_difference_in_changes_between_members_as_percent_of_their_mean_size": 1.6}, "BEEF-vdW against rev-vdW-DF2": {"on_each_member's_sign": {"agree": 6, "disagree": 0}, "on_each_pair's_order": {"agree": 11, "disagree": 0, "too_close_to_tell": 4}, "mean_difference": 0.135, "mean_absolute_difference_as_percent_of_the_mean_size": 15.1, "mean_absolute_difference_in_changes_between_members_as_percent_of_their_mean_size": 1.3}}}]}